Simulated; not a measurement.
{"material": "Pca2₁ ZrO₂(210) on Pna2₁ MgGeN₂(010)", "family": "junctions of semiconductors and insulators", "design": {"substrate": "MgGeN2", "film": "ZrO2 Pca2_1", "fit": 1}, "method": "One abrupt interface between two stoichiometric slabs in vacuum, at 0 K, with the film strained to the substrate. Indices are on the axes of each space group's standard setting. Each crystal was relaxed beforehand in r²SCAN+rVV10 in VASP. The learned potential PET-MAD ranked its faces and endings, and with D3 chose the arrangement, and but for magnetic metals and some other magnets set the film's thinning and inner displacements and each slab's far face, which DFT holds as they are. r²SCAN+rVV10 in our DFT code (PAW, 480 eV, dipole correction) relaxed up to 6 Å on each side of the interface, and the same atoms of each slab alone, for up to three pairs of endings. The values are those of the pair with the highest work of separation less the cost of its two cuts, which is the potential's less what the bare slabs gain in DFT. Band edges are those of the unstrained bulk crystals in HSE06, plus any spin–orbit shift from r²SCAN in VASP, lined up by the atoms' potentials in each slab's middle, and followed to the interface along any field there.", "check_against_measurements": {"summary": "The valence offsets were compared with published measurements on 103 pairs, whatever face was measured, and the conduction offsets on 40, many of them derived from measured gaps. They were 0.91 and 0.93 eV off (root mean square). Half of the valence offsets were within 0.38 eV, but 19 missed by over 1 eV, and the worst by 3.9 eV. Sorted afterwards, those with a face that is said to be made neutral by a partly filled plane, or with a warning of a field, did no better than predicting no change, and those with a gap of over 6 eV were about 1.2 eV off. The work and the dipole are unchecked. About a fifth of the library was added after this comparison: most of its magnets, ordered alloys and semimetals, every crystal of over 24 atoms, and those with Pr, Nd or a noble gas.", "properties": {"valence offset": {"bar": "missed, with a mean error in a change of 0.92 eV, against a bar of 0.35 and 1.76 for predicting no change", "least_change_taken_as_resolved": "0.95 eV"}, "conduction offset": {"bar": "missed, with a mean error in a change of 0.70 eV, against a bar of 0.35 and 1.42 for predicting no change", "least_change_taken_as_resolved": "0.95 eV"}}}, "warnings": ["Nothing tests how far the two crystals would react in time, or whether this interface could be grown. Other faces, endings or oxygen contents can give very different values."], "caution": "Some of these results are doubtful; see the notes after them.", "substrate": {"formula": "MgGeN2", "space_group": "Pna2_1", "lattice_lengths_A": [5.491, 6.593, 5.162], "face": "(010)", "cells_in_the_ending": 1, "outer_planes_before_relaxing": "MgGeN₂, MgGeN₂ at 1.8 Å", "on_the_relaxed_bare_face": "each element's outermost atom lies at a depth of 0.0 Å for N, 0.1 Å for Mg and 0.4 Å for Ge", "hse06_gap_eV": 4.17, "r2scan_rvv10_gap_without_spin_orbit_coupling_eV": 3.33, "spin_orbit_coupling_included": true, "bare_ionisation_energy_eV": 6.5, "bare_electron_affinity_eV": 2.33}, "film": {"formula": "ZrO2", "space_group": "Pca2_1", "lattice_lengths_A": [5.272, 5.064, 5.085], "face": "(210)", "cells_in_the_ending": 1, "outer_planes_before_relaxing": "ZrO, ZrO at 0.3 Å, O₃ at 0.7 Å, O₂ at 1.1 Å", "on_the_relaxed_bare_face": "each element's outermost atom lies at a depth of 0.0 Å for O and 0.7 Å for Zr", "note": "The lattice lengths are the unstrained crystal's, and the bare levels the strained film's.", "hse06_gap_eV": 5.5, "r2scan_rvv10_gap_without_spin_orbit_coupling_eV": 4.39, "spin_orbit_coupling_included": true, "bare_ionisation_energy_eV": 7.55, "bare_electron_affinity_eV": 2.05}, "fit": "1 cell of ZrO₂(210) on 2 of MgGeN₂(010), with [001] along [001], in 56.7 Å² and 192 atoms; the film is strained by +1.5% and −3.8% in the plane and +1.3% along its normal", "values": {"valence_offset_eV": -1.53, "conduction_offset_eV": -0.2, "work_of_separation_J_per_m2": 1.85, "shortest_distance_across_A": 1.84, "interface_dipole_eV": -0.48, "alignment": "staggered (type II), with the lower conduction edge in ZrO₂ and the higher valence edge in MgGeN₂"}, "standard_errors": {}, "definitions": {"valence_offset_eV": "The film's valence edge less the substrate's.", "conduction_offset_eV": "The film's conduction edge less the substrate's.", "work_of_separation_J_per_m2": "The energy to part the interface into two relaxed slabs, with the film still strained.", "shortest_distance_across_A": "The shortest distance between an atom of the substrate and one of the film.", "interface_dipole_eV": "How far joining raises the film's levels against the substrate's, from where a common vacuum level puts them."}, "search": ["the learned potential PET-MAD, with D3's dispersion, relaxed 64 placings of 2 pairs of endings, and has a work of separation of 1.91 J/m² for this one", "MgGeN₂ ends, before relaxing and in one cell of its face, in MgGeN₂, MgGeN₂ at 1.8 Å", "ZrO₂ ends, before relaxing and in one cell of its face, in ZrO, ZrO at 0.3 Å, O₃ at 0.7 Å, O₂ at 1.1 Å"], "other_endings": ["in the same DFT with MgGeN₂ ending in another arrangement of the same planes, which ranks 0.10 J/m² behind: valence offset −1.32 eV, conduction offset +0.01 eV, dipole −0.31 eV and work of separation 1.64 J/m², with a bare ionisation energy of 6.53 eV for MgGeN₂ and O–Ge nearest across (its joined cell's furthest atom, of O, moved 0.60 Å)"], "bonding": "shortest distance across 1.84 Å (O–Ge, the film's atom first); contacts within 1.17 times their covalent radii and 0.7 Å of both atoms' shortest: O–Ge 3.5 per nm² at 1.84–1.86 Å, O–Mg 3.5 per nm² at 2.06–2.17 Å, Zr–N 3.5 per nm² at 2.16–2.20 Å", "structure": {"cell_A": [[5.162, 0.0, 0.0], [0.0, 10.981, 0.0], [0.0, 0.0, 51.84]], "symbols": "N Mg Ge N N Ge Mg N N Mg Ge N N Ge Mg N N Mg Ge N N Ge Mg N N Mg Ge N N Ge Mg N N Mg Ge N N Ge Mg N N Mg Ge N N Ge Mg N N Mg Ge N N Ge Mg N N Mg Ge N N Ge Mg N N Mg Ge N N Ge Mg N N Mg Ge N N Ge Mg N N Mg Ge N N Ge Mg N N Mg Ge N N Ge Mg N O Zr Zr O O O O O O Zr Zr O O Zr Zr O O O O O O Zr Zr O O Zr Zr O O O O O O Zr Zr O O Zr Zr O O O O O O Zr Zr O O Zr Zr O O O O O O Zr Zr O O Zr Zr O O O O O O Zr Zr O O Zr Zr O O O O O O Zr Zr O O Zr Zr O O O O O O Zr Zr O", "substrate_atoms": 96, "positions_from_the_learned_potential_A": [[0.66, 3.07, 6.81], [5.1, 4.94, 6.96], [2.33, 3.32, 7.23], [3.09, 4.95, 7.1], [3.09, 2.19, 8.47], [2.53, 0.42, 8.58], [5.15, 2.27, 8.56], [0.68, 0.33, 8.7], [3.26, 5.18, 10.12], [2.58, 3.22, 10.26], [5.12, 5.09, 10.25], [0.48, 3.3, 10.36], [0.49, 0.55, 11.77], [5.12, 2.34, 11.88], [2.58, 0.47, 11.9], [3.26, 2.42, 12.01], [0.68, 3.08, 13.42], [5.16, 5.02, 13.53], [2.54, 3.15, 13.54], [3.07, 4.94, 13.66], [3.07, 2.2, 15.06], [2.54, 0.4, 15.18], [5.16, 2.28, 15.2], [0.68, 0.33, 15.3], [3.26, 5.16, 16.72], [2.58, 3.21, 16.82], [5.12, 5.09, 16.84], [0.49, 3.3, 16.96], [0.49, 0.55, 18.36], [5.12, 2.34, 18.48], [2.58, 0.47, 18.49], [3.26, 2.42, 18.6], [0.68, 3.08, 20.01], [5.16, 5.02, 20.12], [2.54, 3.15, 20.14], [3.08, 4.94, 20.25], [3.02, 2.21, 21.67], [2.5, 0.41, 21.79], [5.12, 2.26, 21.79], [0.65, 0.33, 21.87], [3.31, 5.21, 23.33], [2.49, 3.25, 23.43], [5.16, 5.04, 23.4], [0.39, 3.24, 23.6], [0.31, 0.51, 24.9], [4.81, 2.21, 24.98], [2.33, 0.56, 25.36], [3.02, 2.57, 25.28], [0.66, 8.56, 6.81], [5.1, 10.43, 6.96], [2.33, 8.81, 7.23], [3.09, 10.44, 7.1], [3.09, 7.68, 8.47], [2.53, 5.91, 8.58], [5.15, 7.76, 8.56], [0.68, 5.82, 8.7], [3.26, 10.67, 10.12], [2.58, 8.71, 10.26], [5.12, 10.58, 10.25], [0.48, 8.79, 10.36], [0.49, 6.04, 11.77], [5.12, 7.83, 11.88], [2.58, 5.96, 11.9], [3.26, 7.91, 12.01], [0.68, 8.57, 13.42], [5.16, 10.51, 13.53], [2.54, 8.64, 13.54], [3.07, 10.43, 13.66], [3.07, 7.69, 15.06], [2.54, 5.9, 15.18], [5.16, 7.77, 15.2], [0.68, 5.82, 15.3], [3.26, 10.65, 16.72], [2.58, 8.7, 16.82], [5.12, 10.58, 16.84], [0.49, 8.79, 16.96], [0.49, 6.04, 18.36], [5.12, 7.83, 18.48], [2.58, 5.96, 18.49], [3.26, 7.91, 18.6], [0.68, 8.57, 20.01], [5.16, 10.51, 20.12], [2.54, 8.64, 20.14], [3.05, 10.43, 20.26], [3.1, 7.69, 21.65], [2.57, 5.9, 21.78], [0.04, 7.74, 21.76], [0.72, 5.77, 21.86], [3.21, 10.72, 23.35], [2.69, 8.76, 23.46], [5.08, 10.57, 23.4], [0.62, 8.8, 23.46], [0.74, 5.97, 24.78], [0.14, 7.67, 24.84], [2.8, 6.23, 25.11], [3.6, 8.17, 25.26], [2.89, 5.24, 44.95], [4.09, 3.93, 44.14], [2.08, 9.38, 44.31], [3.17, 10.83, 45.03], [3.33, 7.82, 44.14], [0.79, 7.67, 43.99], [2.86, 2.37, 44.0], [0.27, 2.27, 43.89], [0.33, 10.11, 43.56], [4.18, 0.72, 43.49], [2.08, 6.24, 43.39], [0.42, 4.91, 43.19], [2.93, 9.76, 42.5], [4.64, 8.35, 42.55], [1.67, 2.69, 42.31], [3.02, 4.44, 42.41], [3.08, 1.17, 41.8], [0.52, 1.02, 41.6], [3.28, 6.92, 41.69], [0.73, 6.82, 41.51], [0.05, 3.4, 41.16], [4.57, 5.28, 41.11], [1.88, 10.6, 40.84], [0.15, 9.4, 40.88], [2.58, 2.89, 40.13], [4.43, 1.81, 40.07], [1.93, 7.08, 39.8], [2.7, 8.92, 39.8], [3.23, 5.43, 39.47], [0.63, 5.34, 39.32], [3.21, 0.3, 39.29], [0.65, 0.21, 39.13], [0.06, 7.7, 38.85], [4.5, 9.56, 38.8], [1.93, 3.89, 38.52], [0.04, 2.82, 38.5], [2.62, 7.14, 37.73], [4.51, 6.07, 37.71], [1.92, 0.4, 37.43], [2.65, 2.26, 37.38], [3.23, 9.75, 37.1], [0.63, 9.66, 36.95], [3.21, 4.62, 36.92], [0.65, 4.53, 36.76], [0.06, 1.04, 36.48], [4.5, 2.9, 36.43], [1.93, 8.21, 36.15], [0.04, 7.14, 36.13], [2.62, 0.48, 35.36], [4.51, 10.39, 35.34], [1.92, 4.72, 35.06], [2.65, 6.58, 35.01], [3.23, 3.09, 34.73], [0.63, 3.0, 34.58], [3.21, 8.94, 34.55], [0.65, 8.85, 34.39], [0.06, 5.36, 34.11], [4.5, 7.22, 34.07], [1.93, 1.55, 33.78], [0.04, 0.48, 33.76], [2.62, 4.8, 32.99], [4.51, 3.73, 32.97], [1.92, 9.04, 32.69], [2.65, 10.9, 32.64], [3.23, 7.41, 32.36], [0.63, 7.32, 32.21], [3.21, 2.28, 32.18], [0.65, 2.19, 32.03], [0.07, 9.66, 31.71], [4.5, 0.55, 31.72], [1.94, 5.88, 31.44], [0.05, 4.75, 31.37], [2.66, 9.18, 30.64], [4.47, 8.07, 30.6], [1.94, 2.37, 30.38], [2.65, 4.23, 30.31], [3.27, 0.79, 29.9], [0.66, 0.62, 29.94], [3.17, 6.56, 29.79], [0.6, 6.51, 29.79], [0.19, 2.99, 29.36], [4.51, 4.86, 29.38], [1.96, 10.22, 28.95], [0.33, 8.81, 28.91], [2.86, 2.72, 28.27], [4.6, 1.39, 28.27], [1.68, 6.88, 28.07], [2.97, 8.56, 28.13], [2.94, 5.57, 27.02], [0.56, 5.11, 27.75], [3.19, 0.02, 27.27], [0.59, 10.88, 27.51], [0.9, 8.05, 26.48], [4.43, 9.3, 27.0], [2.0, 3.72, 26.83], [0.29, 2.58, 26.66]], "relaxed_positions_A": [[0.66, 3.07, 6.81], [5.1, 4.94, 6.96], [2.33, 3.32, 7.23], [3.09, 4.95, 7.1], [3.09, 2.19, 8.47], [2.53, 0.42, 8.58], [5.15, 2.27, 8.56], [0.68, 0.33, 8.7], [3.26, 5.18, 10.12], [2.58, 3.22, 10.26], [5.12, 5.09, 10.25], [0.48, 3.3, 10.36], [0.49, 0.55, 11.77], [5.12, 2.34, 11.88], [2.58, 0.47, 11.9], [3.26, 2.42, 12.01], [0.68, 3.08, 13.42], [5.16, 5.02, 13.53], [2.54, 3.15, 13.54], [3.07, 4.94, 13.66], [3.07, 2.2, 15.06], [2.54, 0.4, 15.18], [5.16, 2.28, 15.2], [0.68, 0.33, 15.3], [3.26, 5.16, 16.72], [2.58, 3.21, 16.82], [5.12, 5.09, 16.84], [0.49, 3.3, 16.96], [0.49, 0.55, 18.36], [5.12, 2.34, 18.48], [2.58, 0.47, 18.49], [3.26, 2.42, 18.6], [0.68, 3.08, 20.01], [5.16, 5.02, 20.12], [2.54, 3.15, 20.14], [3.08, 4.94, 20.26], [3.02, 2.21, 21.68], [2.5, 0.41, 21.8], [5.12, 2.27, 21.78], [0.64, 0.33, 21.88], [3.31, 5.21, 23.35], [2.5, 3.25, 23.43], [5.16, 5.03, 23.41], [0.4, 3.23, 23.62], [0.3, 0.49, 24.93], [4.8, 2.2, 24.99], [2.33, 0.55, 25.33], [3.01, 2.57, 25.3], [0.66, 8.56, 6.81], [5.1, 10.43, 6.96], [2.33, 8.81, 7.23], [3.09, 10.44, 7.1], [3.09, 7.68, 8.47], [2.53, 5.91, 8.58], [5.15, 7.76, 8.56], [0.68, 5.82, 8.7], [3.26, 10.67, 10.12], [2.58, 8.71, 10.26], [5.12, 10.58, 10.25], [0.48, 8.79, 10.36], [0.49, 6.04, 11.77], [5.12, 7.83, 11.88], [2.58, 5.96, 11.9], [3.26, 7.91, 12.01], [0.68, 8.57, 13.42], [5.16, 10.51, 13.53], [2.54, 8.64, 13.54], [3.07, 10.43, 13.66], [3.07, 7.69, 15.06], [2.54, 5.9, 15.18], [5.16, 7.77, 15.2], [0.68, 5.82, 15.3], [3.26, 10.65, 16.72], [2.58, 8.7, 16.82], [5.12, 10.58, 16.84], [0.49, 8.79, 16.96], [0.49, 6.04, 18.36], [5.12, 7.83, 18.48], [2.58, 5.96, 18.49], [3.26, 7.91, 18.6], [0.68, 8.57, 20.01], [5.16, 10.51, 20.12], [2.54, 8.64, 20.14], [3.06, 10.44, 20.27], [3.1, 7.69, 21.66], [2.57, 5.9, 21.79], [0.05, 7.74, 21.76], [0.72, 5.77, 21.87], [3.2, 10.72, 23.37], [2.68, 8.76, 23.46], [5.07, 10.56, 23.4], [0.61, 8.8, 23.47], [0.74, 5.95, 24.82], [0.14, 7.66, 24.85], [2.82, 6.22, 25.13], [3.6, 8.16, 25.29], [2.85, 5.26, 44.95], [4.05, 3.95, 44.14], [2.04, 9.4, 44.31], [3.13, 10.85, 45.02], [3.29, 7.84, 44.14], [0.75, 7.69, 43.99], [2.82, 2.4, 44.0], [0.23, 2.29, 43.89], [0.3, 10.13, 43.56], [4.14, 0.74, 43.49], [2.04, 6.26, 43.39], [0.38, 4.94, 43.19], [2.89, 9.78, 42.5], [4.6, 8.37, 42.55], [1.63, 2.71, 42.31], [2.98, 4.46, 42.41], [3.04, 1.19, 41.8], [0.48, 1.04, 41.6], [3.24, 6.94, 41.68], [0.69, 6.84, 41.51], [0.01, 3.42, 41.16], [4.53, 5.3, 41.11], [1.84, 10.62, 40.84], [0.11, 9.43, 40.88], [2.54, 2.91, 40.13], [4.39, 1.83, 40.07], [1.89, 7.1, 39.8], [2.66, 8.94, 39.8], [3.19, 5.46, 39.47], [0.59, 5.36, 39.32], [3.17, 0.32, 39.28], [0.61, 0.23, 39.13], [0.02, 7.72, 38.85], [4.46, 9.58, 38.8], [1.89, 3.91, 38.52], [0.0, 2.84, 38.5], [2.58, 7.16, 37.73], [4.48, 6.09, 37.71], [1.88, 0.42, 37.43], [2.61, 2.28, 37.38], [3.19, 9.78, 37.1], [0.59, 9.68, 36.95], [3.17, 4.64, 36.92], [0.61, 4.55, 36.76], [0.02, 1.06, 36.48], [4.46, 2.92, 36.43], [1.89, 8.23, 36.15], [0.0, 7.16, 36.13], [2.58, 0.5, 35.36], [4.48, 10.41, 35.34], [1.88, 4.74, 35.06], [2.61, 6.6, 35.01], [3.19, 3.11, 34.73], [0.59, 3.02, 34.58], [3.17, 8.96, 34.55], [0.61, 8.87, 34.39], [0.02, 5.38, 34.11], [4.46, 7.24, 34.06], [1.89, 1.57, 33.78], [0.0, 0.5, 33.76], [2.58, 4.82, 32.99], [4.48, 3.75, 32.97], [1.88, 9.06, 32.69], [2.61, 10.92, 32.64], [3.19, 7.43, 32.36], [0.59, 7.34, 32.21], [3.17, 2.3, 32.18], [0.61, 2.22, 32.04], [0.02, 9.69, 31.72], [4.47, 0.57, 31.7], [1.89, 5.9, 31.43], [-0.01, 4.77, 31.38], [2.62, 9.2, 30.66], [4.43, 8.09, 30.59], [1.9, 2.39, 30.37], [2.6, 4.26, 30.31], [3.24, 0.8, 29.91], [0.64, 0.65, 29.94], [3.13, 6.58, 29.8], [0.55, 6.52, 29.78], [0.14, 3.01, 29.38], [4.46, 4.88, 29.35], [1.92, 10.24, 28.94], [0.31, 8.83, 28.93], [2.82, 2.75, 28.27], [4.57, 1.41, 28.27], [1.66, 6.89, 28.08], [2.95, 8.58, 28.15], [2.94, 5.56, 27.07], [0.55, 5.12, 27.75], [3.16, 0.04, 27.27], [0.56, 10.89, 27.52], [0.88, 8.05, 26.51], [4.4, 9.31, 26.99], [1.98, 3.71, 26.81], [0.26, 2.59, 26.68]], "largest_force_eV_per_A": 0.022}, "notes_on_the_results": {"warnings": ["The joined cell has rearranged, moving an atom of O in ZrO₂ by 1.2 Å, and another search could end elsewhere."]}, "run_times": ["structure search with the learned potential PET-MAD and D3 (192 atoms): 768 s on 16 vCPUs (AMD EPYC).", "r²SCAN+rVV10 potentials and edges of a bulk crystal in our DFT code, 2 runs (12 to 16 atoms): 8 to 9 s each on 16 vCPUs (AMD EPYC, Intel Xeon).", "HSE06 band edges of a bulk crystal in our DFT code, 2 runs (12 to 16 atoms): 8 to 14 s each on 16 vCPUs (AMD EPYC).", "r²SCAN+rVV10 relaxation of a slab in our DFT code, 5 runs (96 to 192 atoms): 54 to 577 s each on 16 vCPUs (AMD EPYC, Intel Xeon).", "r²SCAN+rVV10 single point of a slab in our DFT code, 5 runs (96 to 192 atoms): 28 to 491 s each on 16 vCPUs (AMD EPYC, Intel Xeon)."]}